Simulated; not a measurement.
{"formula": "Y2MoO4(SeO3)2", "space_group": "P-1", "property": "band gap", "method": {"name": "HSE06, without phonons or spin–orbit coupling, but for the values that name the coupling", "program": "dft"}, "notes": ["HSE06's band edges were sought on its k-mesh, at points where the ground state's bands lie at or near their edges, and where its own levels pointed to a narrower gap. So a place that symmetry doesn't fix is usually taken from those bands, and is only rough.", "Coordinates of k are in the reciprocal axes of the conventional cell."], "values": {"band_gap_eV": 4.42, "gap_type": "indirect", "valence_top_at": "zone-boundary point k = (0.5, 0.5, 0.5)", "conduction_bottom_at": "near k = (0.09, −0.21, 0.43)", "least_direct_gap_eV": 4.46, "least_direct_gap_at": "Γ", "band_gap_with_spin_orbit_eV": 4.42}, "structure": {"cell": {"a": 5.29, "b": 6.729, "c": 12.158, "alpha": 86.07, "beta": 83.93, "gamma": 69.92}, "sites": [["Y", "2i", 0.0881, 0.3871, 0.3525], ["Y", "2i", 0.167, 0.1962, 0.0474], ["Mo", "2i", 0.3647, 0.7759, 0.4369], ["Se", "2i", 0.2578, 0.9229, 0.7743], ["Se", "2i", 0.4, 0.6044, 0.1319], ["O", "2i", 0.1145, 0.727, 0.7803], ["O", "2i", 0.1298, 0.9965, 0.9053], ["O", "2i", 0.1442, 0.622, 0.4717], ["O", "2i", 0.1699, 0.0298, 0.391], ["O", "2i", 0.177, 0.5601, 0.0463], ["O", "2i", 0.1881, 0.6681, 0.2482], ["O", "2i", 0.3442, 0.3442, 0.6519], ["O", "2i", 0.4124, 0.2198, 0.2014], ["O", "2i", 0.4441, 0.8381, 0.0793], ["O", "2i", 0.4834, 0.7855, 0.5657]], "relaxed_in": "r²SCAN", "starting_structure": "a guess, made by putting other elements into another crystal's structure, and relaxing or resizing it with learned potentials"}, "ground_state": {"method": "r²SCAN", "program": "dft", "energy_above_hull_meV_per_atom": 0, "band_gap_eV": 3.47, "magnetic_order": "none"}, "notes_on_the_results": {"notes": ["Spin–orbit coupling doesn't change the gap in r²SCAN on this structure, and so is taken not to change HSE06's."], "on_the_method": {"known_error": "In our tests on 35 oxides of early transition metals to which it gave over 4 eV, HSE06's gap was always wider than the measured one, mostly an edge of absorption, by 1.0 eV on average."}}, "run_times": {"this_property": ["HSE06 single point with band energies (30 atoms, 18 k-points, bands at 10 k-points): 36 s on 16 vCPUs (AMD EPYC).", "r²SCAN+SOC single point with band energies (30 atoms, 24 k-points, with a search for the band edges over many further k-points): 30 s on 16 vCPUs (AMD EPYC).", "Together these used 18 vCPU-minutes.", "Of these, the runs added for a study of the band edges with spin–orbit coupling (methods run: r²SCAN+SOC) used 8.0 vCPU-minutes.", "A calculation may also rest on runs that weren't added for it."]}}